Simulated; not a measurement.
{"material": "P6₃/mmc Ru(10-11) on P6₃mc ZnO(10-10)", "family": "metals on semiconductors and insulators", "design": {"substrate": "ZnO", "film": "Ru", "fit": 1}, "method": "One abrupt interface between two stoichiometric slabs in vacuum, at 0 K, with the film strained to the substrate. Indices are on the axes of each space group's standard setting. Each crystal was relaxed beforehand in r²SCAN+rVV10 in VASP. The learned potential PET-MAD ranked its faces and endings, and with D3 chose the arrangement, and but for magnetic metals and some other magnets set the film's thinning and inner displacements and each slab's far face, which DFT holds as they are. r²SCAN+rVV10 in our DFT code (PAW, 480 eV, dipole correction) relaxed up to 6 Å on each side of the interface, and the same atoms of each slab alone, for up to three pairs of endings. The values are those of the pair with the highest work of separation less the cost of its two cuts, which is the potential's less what the bare slabs gain in DFT. Band edges are those of the unstrained bulk crystals in HSE06, plus any spin–orbit shift from r²SCAN in VASP, lined up by the atoms' potentials in each slab's middle, and followed to the interface along any field there.", "check_against_measurements": {"summary": "The barriers were compared with published measurements on 249 pairs, whatever face was measured and with a pair's two barriers related by its measured gap, and were 0.45 eV off for electrons and 0.53 for holes (root mean square), with the largest misses on wide gaps. Their differences between two substrates under one metal beat predicting none, though for electrons only narrowly without the gaps of over 5 eV, but those between two metals on one substrate didn't: they were 0.44 eV off against 0.38, though 70% of those measured at 0.2 eV or more had the right sign. The works were compared with those of 62 pairs, mostly from liquid drops on ceramics or glass and then raised by 28% (the median by which the solid metals' calculated surface energies exceed their liquids' measured surface tensions), and were 0.76 J/m² too high on average, most of all on nitrides, SiC and diamond, and their differences were worse than predicting none (1.04 against 0.54 J/m²). The dipole is unchecked. Where two metals' barriers were calculated to differ by 0.65 eV or more, the measured difference was typically a third of that, so a ranking of metals is the calculation's, and may not hold in real contacts. The 25 electron barriers that were calculated at 0.6 eV or less, with 1.5 eV or more for holes, were 0.5 eV too low on average. About a fifth of the library was added after this comparison: most of its magnets, ordered alloys and semimetals, every crystal of over 24 atoms, and those with Pr, Nd or a noble gas. Eleven electron barriers with those metals, seven of them Cr's, were then 0.77 eV off, or 0.43 without Cr on BN, which was 2.2 eV too low. Three more were stopped unfinished.", "properties": {"electron barrier": {"bar": "missed, with an error in a change of substrate of 0.63 eV, against a bar of 0.40 and 1.31 for predicting no change", "least_change_taken_as_resolved": "0.65 eV"}, "hole barrier": {"bar": "missed, with an error in a change of substrate of 0.80 eV, against a bar of 0.40 and 1.71 for predicting no change", "least_change_taken_as_resolved": "0.8 eV"}}, "failed": {"a barrier's change between two metals on one substrate": "an error of 0.44 eV, against a bar of 0.40 and 0.38 for predicting no change", "work of separation": "an error in a change of 1.04 J/m², against a bar of 0.45 and 0.54 for predicting no change"}}, "known_limit": "Against measurements of liquid metals on crystals with a gap, this method's works of separation did worse than predicting no change. They are those of ideal, clean faces, and can be many times the measured ones, above all on diamond, SiC and nitrides.", "warnings": ["Nothing tests how far the two crystals would react in time, or whether this interface could be grown. Other faces, endings or oxygen contents can give very different values."], "caution": "Some of these results are doubtful; see the notes after them.", "substrate": {"formula": "ZnO", "space_group": "P6_3mc", "lattice_lengths_A": [3.232, 3.232, 5.202], "face": "(10-10)", "cells_in_the_ending": 1, "outer_planes_before_relaxing": "ZnO, ZnO at 0.9 Å, ZnO at 2.8 Å", "on_the_relaxed_bare_face": "each element's outermost atom lies at a depth of 0.0 Å for O and 0.3 Å for Zn", "hse06_gap_eV": 2.52, "r2scan_rvv10_gap_without_spin_orbit_coupling_eV": 1.19, "spin_orbit_coupling_included": true, "bare_ionisation_energy_eV": 7.07, "bare_electron_affinity_eV": 4.55}, "film": {"formula": "Ru", "space_group": "P6_3/mmc", "lattice_lengths_A": [2.699, 2.699, 4.267], "face": "(10-11)", "cells_in_the_ending": 1, "outer_planes_before_relaxing": "Ru, Ru at 0.3 Å, Ru at 2.1 Å, Ru at 2.4 Å", "note": "The lattice lengths are the unstrained crystal's, and the bare levels the strained film's.", "bare_work_function_eV": 5.08}, "fit": "4 cells of Ru(10-11) on 3 of ZnO(10-10), with [1-210] along [0001], in 50.4 Å² and 144 atoms; the film is strained by −0.4% and −3.6% in the plane and +1.5% along its normal", "values": {"electron_barrier_eV": 0.13, "hole_barrier_eV": 2.39, "work_of_separation_J_per_m2": 1.96, "shortest_distance_across_A": 2.19, "interface_dipole_eV": 0.4}, "standard_errors": {"electron_barrier_eV": 0.2, "hole_barrier_eV": 0.2, "interface_dipole_eV": 0.2}, "definitions": {"electron_barrier_eV": "The substrate's conduction edge less the Fermi level.", "hole_barrier_eV": "The Fermi level less the substrate's valence edge.", "work_of_separation_J_per_m2": "The energy to part the interface into two relaxed slabs, with the film still strained.", "shortest_distance_across_A": "The shortest distance between an atom of the substrate and one of the film.", "interface_dipole_eV": "How far joining raises the film's levels against the substrate's, from where a common vacuum level puts them.", "standard_errors": "Rough allowances for tied endings, a field in a slab, charge in r²SCAN's bands or a semimetal's gap on the k-mesh. They aren't statistical, and leave out the method's own error."}, "search": ["the learned potential PET-MAD, with D3's dispersion, relaxed 32 placings, and has a work of separation of 1.95 J/m² for this one", "ZnO ends, before relaxing and in one cell of its face, in ZnO, ZnO at 0.9 Å, ZnO at 2.8 Å", "Ru ends, before relaxing and in one cell of its face, in Ru, Ru at 0.3 Å, Ru at 2.1 Å, Ru at 2.4 Å"], "other_endings": [], "bonding": "shortest distance across 2.19 Å (Ru–O, the film's atom first); contacts within 1.17 times their covalent radii and 0.7 Å of both atoms' shortest: Ru–O 7.9 per nm² at 2.19–2.24 Å, Ru–Zn 13.9 per nm² at 2.46–3.10 Å", "structure": {"cell_A": [[0.0, 5.202, 0.0], [-9.696, 0.0, 0.0], [0.0, 0.0, 46.08]], "symbols": "Zn O Zn O Zn O Zn O Zn O Zn O Zn O Zn O Zn O Zn O Zn O Zn O Zn O Zn O Zn O Zn O Zn O Zn O Zn O Zn O Zn O Zn O Zn O Zn O Zn O Zn O Zn O Zn O Zn O Zn O Zn O Zn O Zn O Zn O Zn O Zn O Zn O Zn O Zn O Zn O Zn O Zn O Zn O Zn O Zn O Zn O Zn O Zn O Ru Ru Ru Ru Ru Ru Ru Ru Ru Ru Ru Ru Ru Ru Ru Ru Ru Ru Ru Ru Ru Ru Ru Ru Ru Ru Ru Ru Ru Ru Ru Ru Ru Ru Ru Ru Ru Ru Ru Ru Ru Ru Ru Ru Ru Ru Ru Ru", "substrate_atoms": 96, "positions_from_the_learned_potential_A": [[-4.86, 5.03, 6.84], [-4.85, 3.22, 6.52], [-3.23, 2.61, 7.32], [-3.24, 0.64, 7.45], [-3.23, 5.19, 9.35], [-3.23, 3.23, 9.28], [-4.85, 2.62, 10.19], [-4.85, 0.64, 10.23], [-4.85, 0.0, 12.08], [-4.85, 3.23, 12.08], [-3.23, 2.6, 13.01], [-3.23, 0.63, 13.01], [-3.23, 0.0, 14.88], [-3.23, 3.23, 14.88], [-4.85, 2.6, 15.81], [-4.85, 0.63, 15.81], [-4.85, 0.0, 17.68], [-4.85, 3.23, 17.68], [-3.23, 2.6, 18.61], [-3.23, 0.63, 18.61], [-3.23, 0.0, 20.48], [-3.23, 3.23, 20.48], [-4.85, 2.6, 21.41], [-4.85, 0.63, 21.41], [-4.84, 0.01, 23.26], [-4.87, 3.24, 23.26], [-6.47, 2.59, 24.16], [-6.45, 0.62, 24.23], [-3.25, 0.03, 26.07], [-3.31, 3.25, 25.97], [-4.91, 2.65, 27.01], [-4.8, 0.64, 27.07], [-1.62, 5.03, 6.84], [-1.62, 3.22, 6.52], [-0.0, 2.61, 7.32], [-0.01, 0.64, 7.45], [-0.0, 5.19, 9.35], [-0.0, 3.23, 9.28], [-1.62, 2.62, 10.19], [-1.62, 0.64, 10.23], [-1.62, 0.0, 12.08], [-1.62, 3.23, 12.08], [-0.0, 2.6, 13.01], [-0.0, 0.63, 13.01], [-0.0, 0.0, 14.88], [-0.0, 3.23, 14.88], [-1.62, 2.6, 15.81], [-1.62, 0.63, 15.81], [-1.62, 0.0, 17.68], [-1.62, 3.23, 17.68], [-0.0, 2.6, 18.61], [-0.0, 0.63, 18.61], [-0.0, 0.0, 20.48], [-0.0, 3.23, 20.48], [-1.62, 2.6, 21.41], [-1.62, 0.63, 21.41], [-1.59, 0.02, 23.28], [-1.62, 3.25, 23.26], [-3.25, 2.6, 24.13], [-3.22, 0.63, 24.21], [-9.69, 0.1, 26.21], [-0.03, 3.32, 25.96], [-1.63, 2.85, 26.9], [-1.7, 0.64, 27.18], [-8.09, 5.03, 6.84], [-8.08, 3.22, 6.52], [-6.47, 2.61, 7.32], [-6.47, 0.64, 7.45], [-6.47, 5.19, 9.35], [-6.47, 3.23, 9.28], [-8.08, 2.62, 10.19], [-8.08, 0.64, 10.23], [-8.08, 0.0, 12.08], [-8.08, 3.23, 12.08], [-6.46, 2.6, 13.01], [-6.46, 0.63, 13.01], [-6.46, 0.0, 14.88], [-6.46, 3.23, 14.88], [-8.08, 2.6, 15.81], [-8.08, 0.63, 15.81], [-8.08, 0.0, 17.68], [-8.08, 3.23, 17.68], [-6.46, 2.6, 18.61], [-6.46, 0.63, 18.61], [-6.46, 0.0, 20.48], [-6.46, 3.23, 20.48], [-8.08, 2.6, 21.41], [-8.08, 0.63, 21.41], [-8.09, 0.02, 23.29], [-8.08, 3.25, 23.26], [-0.0, 2.61, 24.13], [-0.0, 0.64, 24.3], [-6.39, 5.2, 26.09], [-6.51, 3.23, 26.03], [-8.18, 2.71, 26.96], [-7.98, 0.69, 27.01], [-8.51, 4.46, 39.56], [-6.27, 3.16, 39.3], [-4.75, 4.46, 37.58], [-7.36, 4.46, 37.28], [-5.88, 3.16, 35.5], [-8.48, 3.17, 35.18], [-6.99, 4.47, 33.44], [-4.75, 3.17, 33.12], [-8.11, 3.17, 31.34], [-5.86, 4.5, 31.04], [-4.29, 3.18, 29.4], [-6.87, 3.19, 29.08], [-3.66, 0.56, 39.56], [-1.42, 4.46, 39.3], [-9.6, 0.56, 37.58], [-2.51, 0.56, 37.28], [-1.03, 4.46, 35.5], [-3.63, 4.47, 35.18], [-2.14, 0.56, 33.45], [-9.59, 4.46, 33.12], [-3.27, 4.49, 31.35], [-1.02, 0.55, 31.06], [-9.2, 4.44, 29.33], [-2.06, 4.48, 28.98], [-8.51, 1.86, 39.56], [-6.27, 0.56, 39.3], [-4.75, 1.86, 37.58], [-7.36, 1.86, 37.28], [-5.88, 0.56, 35.5], [-8.48, 0.56, 35.18], [-6.99, 1.87, 33.44], [-4.75, 0.56, 33.13], [-8.12, 0.56, 31.34], [-5.87, 1.85, 31.02], [-4.43, 0.55, 29.2], [-7.04, 0.58, 28.99], [-3.66, 3.16, 39.56], [-1.42, 1.86, 39.3], [-9.6, 3.16, 37.58], [-2.51, 3.16, 37.28], [-1.03, 1.86, 35.5], [-3.63, 1.86, 35.18], [-2.15, 3.16, 33.43], [-9.59, 1.86, 33.12], [-3.28, 1.85, 31.37], [-1.06, 3.16, 31.01], [-9.22, 1.89, 29.36], [-2.12, 1.79, 29.07]], "relaxed_positions_A": [[-4.86, 5.03, 6.84], [-4.85, 3.22, 6.52], [-3.23, 2.61, 7.32], [-3.24, 0.64, 7.45], [-3.23, 5.19, 9.35], [-3.23, 3.23, 9.28], [-4.85, 2.62, 10.19], [-4.85, 0.64, 10.23], [-4.85, 0.0, 12.08], [-4.85, 3.23, 12.08], [-3.23, 2.6, 13.01], [-3.23, 0.63, 13.01], [-3.23, 0.0, 14.88], [-3.23, 3.23, 14.88], [-4.85, 2.6, 15.81], [-4.85, 0.63, 15.81], [-4.85, 0.0, 17.68], [-4.85, 3.23, 17.68], [-3.23, 2.6, 18.61], [-3.23, 0.63, 18.61], [-3.23, 0.0, 20.48], [-3.23, 3.23, 20.48], [-4.85, 2.6, 21.41], [-4.85, 0.63, 21.41], [-4.85, 0.0, 23.27], [-4.88, 3.24, 23.25], [-6.48, 2.6, 24.18], [-6.46, 0.63, 24.22], [-3.29, 0.03, 26.09], [-3.31, 3.26, 25.96], [-4.92, 2.66, 27.03], [-4.83, 0.66, 27.08], [-1.62, 5.03, 6.84], [-1.62, 3.22, 6.52], [-0.0, 2.61, 7.32], [-0.01, 0.64, 7.45], [-0.0, 5.19, 9.35], [-0.0, 3.23, 9.28], [-1.62, 2.62, 10.19], [-1.62, 0.64, 10.23], [-1.62, 0.0, 12.08], [-1.62, 3.23, 12.08], [0.0, 2.6, 13.01], [0.0, 0.63, 13.01], [0.0, 0.0, 14.88], [0.0, 3.23, 14.88], [-1.62, 2.6, 15.81], [-1.62, 0.63, 15.81], [-1.62, 0.0, 17.68], [-1.62, 3.23, 17.68], [0.0, 2.6, 18.61], [0.0, 0.63, 18.61], [0.0, 0.0, 20.48], [0.0, 3.23, 20.48], [-1.62, 2.6, 21.41], [-1.62, 0.63, 21.41], [-1.6, 0.02, 23.29], [-1.63, 3.25, 23.25], [-3.26, 2.6, 24.14], [-3.23, 0.63, 24.22], [-9.71, 0.1, 26.21], [-0.04, 3.32, 25.96], [-1.65, 2.87, 26.9], [-1.73, 0.61, 27.21], [-8.09, 5.03, 6.84], [-8.08, 3.22, 6.52], [-6.47, 2.61, 7.32], [-6.47, 0.64, 7.45], [-6.47, 5.19, 9.35], [-6.47, 3.23, 9.28], [-8.08, 2.62, 10.19], [-8.08, 0.64, 10.23], [-8.08, 0.0, 12.08], [-8.08, 3.23, 12.08], [-6.46, 2.6, 13.01], [-6.46, 0.63, 13.01], [-6.46, 0.0, 14.88], [-6.46, 3.23, 14.88], [-8.08, 2.6, 15.81], [-8.08, 0.63, 15.81], [-8.08, 0.0, 17.68], [-8.08, 3.23, 17.68], [-6.46, 2.6, 18.61], [-6.46, 0.63, 18.61], [-6.46, 0.0, 20.48], [-6.46, 3.23, 20.48], [-8.08, 2.6, 21.41], [-8.08, 0.63, 21.41], [-8.1, 0.02, 23.3], [-8.09, 3.25, 23.26], [-0.01, 2.62, 24.14], [-0.01, 0.65, 24.29], [-6.42, 5.21, 26.1], [-6.52, 3.25, 26.02], [-8.18, 2.72, 26.99], [-8.02, 0.69, 27.02], [-8.45, 4.47, 39.57], [-6.21, 3.17, 39.31], [-4.7, 4.47, 37.59], [-7.3, 4.47, 37.29], [-5.82, 3.17, 35.51], [-8.42, 3.18, 35.19], [-6.96, 4.48, 33.46], [-4.7, 3.18, 33.12], [-8.08, 3.18, 31.35], [-5.83, 4.51, 31.04], [-4.29, 3.18, 29.42], [-6.9, 3.19, 29.11], [-3.6, 0.57, 39.57], [-1.36, 4.47, 39.31], [-9.55, 0.57, 37.59], [-2.46, 0.57, 37.29], [-0.98, 4.47, 35.51], [-3.57, 4.48, 35.19], [-2.11, 0.57, 33.46], [-9.55, 4.47, 33.12], [-3.24, 4.49, 31.37], [-1.01, 0.56, 31.06], [-9.19, 4.46, 29.35], [-2.07, 4.49, 28.98], [-8.45, 1.87, 39.57], [-6.21, 0.57, 39.31], [-4.7, 1.87, 37.59], [-7.3, 1.87, 37.29], [-5.82, 0.57, 35.51], [-8.42, 0.57, 35.19], [-6.96, 1.87, 33.45], [-4.72, 0.57, 33.14], [-8.09, 0.57, 31.34], [-5.84, 1.86, 31.03], [-4.43, 0.56, 29.24], [-7.04, 0.59, 28.98], [-3.6, 3.17, 39.57], [-1.36, 1.87, 39.31], [-9.55, 3.17, 37.59], [-2.46, 3.17, 37.29], [-0.98, 1.87, 35.51], [-3.57, 1.87, 35.19], [-2.1, 3.18, 33.46], [-9.56, 1.87, 33.11], [-3.26, 1.86, 31.38], [-1.02, 3.17, 31.02], [-9.22, 1.89, 29.38], [-2.11, 1.8, 29.07]], "largest_force_eV_per_A": 0.04}, "notes_on_the_results": {"warnings": ["The Fermi level has reached r²SCAN's own conduction band, whose carriers hold it back, so the barriers are less sure. The edges are read just behind the relaxed atoms."]}, "run_times": ["structure search with the learned potential PET-MAD and D3 (144 atoms): 230 s on 16 vCPUs (Intel Xeon).", "r²SCAN+rVV10 potentials and edges of a bulk crystal in our DFT code (4 atoms): 4 s on 16 vCPUs (AMD EPYC).", "HSE06 band edges of a bulk crystal in our DFT code (4 atoms): 13 s on 16 vCPUs (Intel Xeon).", "r²SCAN+rVV10 relaxation of a slab in our DFT code, 3 runs (48 to 144 atoms): 48 to 557 s each on 16 vCPUs (Intel Xeon).", "r²SCAN+rVV10 single point of a slab in our DFT code, 3 runs (48 to 144 atoms): 76 to 505 s each on 16 vCPUs (Intel Xeon)."]}